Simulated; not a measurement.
{"formula": "Ta2V3Rh", "space_group": "P6_3/mmc", "property": "Bader charges", "method": {"name": "r²SCAN, with Bader's analysis of the density", "program": "our DFT code", "known_error": "In our tests on over 100 crystals, our DFT code's and VASP's mean charges of an element differed by 0.01 e in the median, and by about 0.3 e at most, in perchlorates, where our DFT code's match a calculation with all the electrons."}, "notes": ["A Bader charge is not an oxidation state: in a salt it's usually smaller, and in an alloy it also counts how the atoms share the space.", "Our own script averages the atoms' charges, and gives any maximum of the density on a bond between two like atoms of a non-metal or metalloid to those atoms.", "Electrons between the atoms, as in an electride, count as an atom's unless the density has a maximum there.", "The values leave out spin–orbit coupling."], "structure": {"cell": {"a": 4.987, "c": 8.341}, "sites": [["Ta", "4f", "1/3", "2/3", 0.0578], ["V", "6h", 0.8279, 0.6558, 0.25], ["Rh", "2a", 0, 0, 0]], "relaxed_in": "r²SCAN", "starting_structure": "a guess, made by putting other elements into another crystal's structure, and relaxing or resizing it with learned potentials"}, "values": {"mean_charges_e": {"Ta": 0.59, "V": 0.26, "Rh": -1.96}, "mean_basin_volumes_Å3": {"Ta": 16.7, "V": 12.1, "Rh": 19.9}}, "ground_state": {"method": "r²SCAN", "program": "our DFT code", "energy_above_hull_meV_per_atom": 0, "magnetic_order": "none"}, "run_times": {"this_property": ["Our DFT code, r²SCAN single point with Bader charges (12 atoms, 600 k-points): 44 s on 4 vCPUs (AMD EPYC)."]}}